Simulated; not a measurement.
{"material": "P4₂/mnm TiO₂(100) on R-3m Sr₂NBr(10-11)", "family": "junctions of semiconductors and insulators", "design": {"substrate": "Sr2NBr", "film": "TiO2", "fit": 1}, "method": "One abrupt interface between two stoichiometric slabs in vacuum, at 0 K, with the film strained to the substrate. Indices are on the axes of each space group's standard setting. Each crystal was relaxed beforehand in r²SCAN+rVV10 in VASP. The learned potential PET-MAD ranked its faces and endings, and with D3 chose the arrangement, and but for magnetic metals and some other magnets set the film's thinning and inner displacements and each slab's far face, which DFT holds as they are. r²SCAN+rVV10 in our DFT code (PAW, 480 eV, dipole correction) relaxed up to 6 Å on each side of the interface, and the same atoms of each slab alone, for up to three pairs of endings. The values are those of the pair with the highest work of separation less the cost of its two cuts, which is the potential's less what the bare slabs gain in DFT. Band edges are those of the unstrained bulk crystals in HSE06, plus any spin–orbit shift from r²SCAN in VASP, lined up by the atoms' potentials in each slab's middle, and followed to the interface along any field there.", "check_against_measurements": {"summary": "The valence offsets were compared with published measurements on 103 pairs, whatever face was measured, and the conduction offsets on 40, many of them derived from measured gaps. They were 0.91 and 0.93 eV off (root mean square). Half of the valence offsets were within 0.38 eV, but 19 missed by over 1 eV, and the worst by 3.9 eV. Sorted afterwards, those with a face that is said to be made neutral by a partly filled plane, or with a warning of a field, did no better than predicting no change, and those with a gap of over 6 eV were about 1.2 eV off. The work and the dipole are unchecked. About a fifth of the library was added after this comparison: most of its magnets, ordered alloys and semimetals, every crystal of over 24 atoms, and those with Pr, Nd or a noble gas.", "properties": {"valence offset": {"bar": "missed, with a mean error in a change of 0.92 eV, against a bar of 0.35 and 1.76 for predicting no change", "least_change_taken_as_resolved": "0.95 eV"}, "conduction offset": {"bar": "missed, with a mean error in a change of 0.70 eV, against a bar of 0.35 and 1.42 for predicting no change", "least_change_taken_as_resolved": "0.95 eV"}}}, "known_limit": "Our DFT code often warns that a k-mesh, which is shifted off Γ, lacks the crystal's symmetry. For 107 bulk crystals with that warning, the HSE06 gaps were within 0.1 eV of VASP's. Its effect on the slabs is untested.", "warnings": ["Nothing tests how far the two crystals would react in time, or whether this interface could be grown. Other faces, endings or oxygen contents can give very different values."], "caution": "Some of these results are doubtful; see the notes after them.", "substrate": {"formula": "Sr2NBr", "space_group": "R-3m", "lattice_lengths_A": [3.923, 3.923, 21.849], "face": "(10-11)", "cells_in_the_ending": 2, "outer_planes_before_relaxing": "Br, Sr₂ at 0.8 Å, N₂ at 1.7 Å, Sr₂ at 2.6 Å", "on_the_relaxed_bare_face": "each element's outermost atom lies at a depth of 0.0 Å for Br, 1.0 Å for Sr and 2.0 Å for N", "hse06_gap_eV": 2.88, "r2scan_rvv10_gap_without_spin_orbit_coupling_eV": 2.2, "spin_orbit_coupling_included": true, "bare_ionisation_energy_eV": 3.93, "bare_electron_affinity_eV": 1.05}, "film": {"formula": "TiO2", "space_group": "P4_2/mnm", "lattice_lengths_A": [4.587, 4.587, 2.957], "face": "(100)", "cells_in_the_ending": 1, "outer_planes_before_relaxing": "O, Ti at 0.9 Å, O at 1.8 Å, O at 2.3 Å", "on_the_relaxed_bare_face": "each element's outermost atom lies at a depth of 0.0 Å for O and 0.9 Å for Ti", "note": "The lattice lengths are the unstrained crystal's, and the bare levels the strained film's.", "hse06_gap_eV": 3.37, "r2scan_rvv10_gap_without_spin_orbit_coupling_eV": 2.21, "spin_orbit_coupling_included": false, "bare_ionisation_energy_eV": 8.29, "bare_electron_affinity_eV": 4.92}, "fit": "4 cells of TiO₂(100) on 2 of Sr₂NBr(10-11), with [012] along [01-1-1], in 57.8 Å² and 144 atoms; the film is strained by +4.8% and +1.7% in the plane and −3.6% along its normal", "values": {"valence_offset_eV": -2.44, "conduction_offset_eV": -1.94, "work_of_separation_J_per_m2": 0.7, "shortest_distance_across_A": 2.6, "interface_dipole_eV": 1.93, "alignment": "staggered (type II), with the lower conduction edge in TiO₂ and the higher valence edge in Sr₂NBr"}, "standard_errors": {"valence_offset_eV": 0.2, "conduction_offset_eV": 0.2, "interface_dipole_eV": 0.2}, "definitions": {"valence_offset_eV": "The film's valence edge less the substrate's.", "conduction_offset_eV": "The film's conduction edge less the substrate's.", "work_of_separation_J_per_m2": "The energy to part the interface into two relaxed slabs, with the film still strained.", "shortest_distance_across_A": "The shortest distance between an atom of the substrate and one of the film.", "interface_dipole_eV": "How far joining raises the film's levels against the substrate's, from where a common vacuum level puts them.", "standard_errors": "Rough allowances for tied endings, a field in a slab, charge in r²SCAN's bands or a semimetal's gap on the k-mesh. They aren't statistical, and leave out the method's own error."}, "search": ["the learned potential PET-MAD, with D3's dispersion, relaxed 32 placings, and has a work of separation of 0.95 J/m² for this one", "Sr₂NBr(10-11) is made neutral by a partly filled outer plane, and ends, before relaxing and in 2 cells of its face, in Br, Sr₂ at 0.8 Å, N₂ at 1.7 Å, Sr₂ at 2.6 Å", "TiO₂ ends, before relaxing and in one cell of its face, in O, Ti at 0.9 Å, O at 1.8 Å, O at 2.3 Å"], "other_endings": [], "bonding": "shortest distance across 2.60 Å (O–Sr, the film's atom first); contacts within 1.17 times their covalent radii and 0.7 Å of both atoms' shortest: O–Sr 6.9 per nm² at 2.60–3.02 Å, Ti–Br 1.7 per nm² at 2.77 Å, Ti–Sr 1.7 per nm² at 3.30 Å", "structure": {"cell_A": [[-1.962, 7.37, 0.0], [-7.846, 0.0, 0.0], [0.0, 0.0, 53.76]], "symbols": "Br Sr Sr N N Sr Sr Br Br Sr Sr N N Sr Sr Br Br Sr Sr N N Sr Sr Br Br Sr Sr N N Sr Sr Br Br Sr Sr N N Sr Sr Br Br Sr Sr N N Sr Sr Br O Ti O O Ti O O Ti O O Ti O O Ti O O Ti O O Ti O O Ti O O Ti O O Ti O O Ti O O Ti O O Ti O O Ti O O Ti O O Ti O O Ti O O Ti O O Ti O O Ti O O Ti O O Ti O O Ti O O Ti O O Ti O O Ti O O Ti O O Ti O O Ti O O Ti O O Ti O O Ti O", "substrate_atoms": 48, "positions_from_the_learned_potential_A": [[-7.85, 1.06, 7.37], [-5.96, 3.36, 8.38], [-1.88, 3.37, 8.38], [-3.93, 4.55, 9.35], [-7.85, 4.6, 9.38], [-1.97, 6.25, 9.98], [-5.87, 6.15, 10.14], [-5.85, 1.29, 10.81], [-1.99, 1.29, 10.8], [-3.9, 3.77, 11.71], [-7.87, 3.79, 11.73], [-1.96, 5.3, 12.6], [-5.89, 5.29, 12.58], [-7.85, 6.77, 13.48], [-3.92, 6.77, 13.48], [-3.92, 1.86, 14.25], [-7.85, 1.86, 14.25], [-1.96, 4.31, 15.01], [-5.88, 4.31, 15.01], [-7.85, 5.8, 15.93], [-3.92, 5.8, 15.93], [-5.88, 7.29, 16.84], [-1.96, 7.29, 16.84], [-1.96, 2.38, 17.6], [-5.88, 2.38, 17.6], [-7.85, 4.84, 18.37], [-3.92, 4.84, 18.37], [-5.88, 6.33, 19.28], [-1.96, 6.33, 19.28], [-1.96, 0.45, 20.2], [-5.88, 0.45, 20.2], [-7.85, 2.9, 20.96], [-3.92, 2.9, 20.96], [-5.88, 5.36, 21.73], [-1.96, 5.36, 21.73], [-3.93, 6.83, 22.55], [-7.85, 6.82, 22.53], [-7.82, 0.95, 23.51], [-3.96, 0.96, 23.53], [-5.85, 3.42, 24.36], [-2.0, 3.43, 24.33], [-3.95, 5.9, 25.21], [-7.83, 5.83, 25.18], [-7.84, 0.04, 25.74], [-3.93, 0.11, 25.8], [-6.02, 1.07, 27.12], [-1.92, 1.46, 26.82], [-7.76, 3.77, 27.61], [-3.11, 0.05, 46.39], [-4.58, 0.6, 45.45], [-6.14, 6.14, 44.63], [-3.82, 1.61, 44.16], [-1.93, 1.48, 43.25], [-7.61, 6.71, 42.37], [-2.97, 0.26, 41.94], [-4.69, 0.54, 41.03], [-5.97, 6.29, 40.14], [-3.77, 1.68, 39.71], [-1.99, 1.46, 38.82], [-7.58, 6.77, 37.93], [-2.92, 0.32, 37.5], [-4.69, 0.54, 36.61], [-5.97, 6.29, 35.72], [-3.77, 1.68, 35.29], [-1.99, 1.46, 34.4], [-7.64, 6.7, 33.46], [-2.98, 0.22, 33.08], [-4.66, 0.48, 32.19], [-6.08, 6.2, 31.21], [-3.9, 1.54, 30.88], [-1.97, 1.45, 30.12], [-7.81, 6.66, 29.0], [-5.56, 1.9, 46.39], [-7.04, 2.44, 45.45], [-6.63, 0.61, 44.63], [-6.27, 3.45, 44.16], [-4.38, 3.32, 43.25], [-8.1, 1.19, 42.37], [-5.42, 2.1, 41.94], [-7.14, 2.38, 41.03], [-6.46, 0.76, 40.14], [-6.22, 3.53, 39.71], [-4.45, 3.3, 38.82], [-8.07, 1.24, 37.93], [-5.37, 2.16, 37.5], [-7.14, 2.38, 36.61], [-6.46, 0.76, 35.72], [-6.22, 3.53, 35.29], [-4.45, 3.3, 34.4], [-8.11, 1.2, 33.45], [-5.43, 2.1, 33.05], [-7.06, 2.39, 32.2], [-6.55, 0.7, 31.25], [-6.3, 3.38, 30.71], [-4.36, 3.37, 30.02], [-0.56, 0.86, 28.97], [-8.01, 3.74, 46.39], [-1.64, 4.28, 45.45], [-1.23, 2.45, 44.63], [-8.72, 5.29, 44.16], [-6.84, 5.16, 43.25], [-2.71, 3.03, 42.37], [-7.87, 3.94, 41.94], [-1.75, 4.23, 41.03], [-1.07, 2.61, 40.14], [-8.67, 5.37, 39.71], [-6.9, 5.15, 38.82], [-2.67, 3.08, 37.93], [-7.82, 4.01, 37.5], [-1.75, 4.23, 36.61], [-1.07, 2.61, 35.72], [-8.67, 5.37, 35.29], [-6.9, 5.15, 34.4], [-2.71, 3.02, 33.45], [-7.84, 3.96, 33.02], [-1.69, 4.24, 32.19], [-1.12, 2.55, 31.23], [-8.85, 5.24, 30.75], [-6.77, 5.18, 29.84], [-3.01, 2.57, 28.91], [-2.62, 5.58, 46.39], [-4.09, 6.13, 45.45], [-3.69, 4.29, 44.63], [-3.33, 7.14, 44.16], [-9.29, 7.0, 43.25], [-5.16, 4.87, 42.37], [-2.48, 5.79, 41.94], [-4.2, 6.07, 41.03], [-3.52, 4.45, 40.14], [-3.28, 7.21, 39.71], [-9.35, 6.99, 38.82], [-5.12, 4.93, 37.93], [-2.43, 5.85, 37.5], [-4.2, 6.07, 36.61], [-3.52, 4.45, 35.72], [-3.28, 7.21, 35.29], [-9.35, 6.99, 34.4], [-5.18, 4.85, 33.44], [-2.47, 5.78, 33.06], [-4.18, 6.05, 32.25], [-3.54, 4.36, 31.25], [-3.46, 7.06, 30.85], [-9.3, 7.0, 30.04], [-5.18, 4.76, 29.03]], "relaxed_positions_A": [[-7.85, 1.06, 7.37], [-5.96, 3.36, 8.38], [-1.88, 3.37, 8.38], [-3.93, 4.55, 9.35], [-7.85, 4.6, 9.38], [-1.97, 6.25, 9.98], [-5.87, 6.15, 10.14], [-5.85, 1.29, 10.81], [-1.99, 1.29, 10.8], [-3.9, 3.77, 11.71], [-7.87, 3.79, 11.73], [-1.96, 5.3, 12.6], [-5.89, 5.29, 12.58], [-7.85, 6.77, 13.48], [-3.92, 6.77, 13.48], [-3.92, 1.86, 14.25], [-7.85, 1.86, 14.25], [-1.96, 4.31, 15.01], [-5.88, 4.31, 15.01], [-7.85, 5.8, 15.93], [-3.92, 5.8, 15.93], [-5.88, 7.29, 16.84], [-1.96, 7.29, 16.84], [-1.96, 2.38, 17.6], [-5.88, 2.38, 17.6], [-7.85, 4.84, 18.37], [-3.92, 4.84, 18.37], [-5.88, 6.33, 19.28], [-1.96, 6.33, 19.28], [-1.96, 0.45, 20.2], [-5.88, 0.45, 20.2], [-7.85, 2.9, 20.96], [-3.92, 2.9, 20.96], [-5.88, 5.36, 21.73], [-1.96, 5.36, 21.73], [-3.93, 6.83, 22.61], [-7.84, 6.82, 22.58], [-7.81, 0.99, 23.49], [-3.96, 0.99, 23.52], [-5.85, 3.42, 24.4], [-1.99, 3.44, 24.36], [-3.94, 5.91, 25.13], [-7.83, 5.84, 25.14], [-7.83, 0.06, 25.73], [-3.93, 0.13, 25.8], [-6.02, 1.07, 27.11], [-1.92, 1.44, 26.81], [-7.81, 3.81, 27.64], [-3.12, 0.04, 46.38], [-4.6, 0.59, 45.44], [-6.15, 6.12, 44.62], [-3.83, 1.59, 44.15], [-1.95, 1.46, 43.24], [-7.62, 6.7, 42.35], [-2.98, 0.25, 41.93], [-4.7, 0.53, 41.02], [-5.98, 6.28, 40.13], [-3.78, 1.67, 39.7], [-2.01, 1.45, 38.81], [-7.59, 6.76, 37.92], [-2.93, 0.31, 37.49], [-4.7, 0.53, 36.6], [-5.98, 6.28, 35.7], [-3.78, 1.67, 35.28], [-2.01, 1.45, 34.39], [-7.64, 6.71, 33.47], [-2.99, 0.22, 33.08], [-4.67, 0.46, 32.17], [-6.07, 6.2, 31.21], [-3.88, 1.56, 30.9], [-1.97, 1.45, 30.1], [-7.79, 6.67, 29.01], [-5.57, 1.88, 46.38], [-7.05, 2.43, 45.44], [-6.64, 0.6, 44.62], [-6.28, 3.44, 44.15], [-4.4, 3.31, 43.24], [-8.11, 1.17, 42.35], [-5.43, 2.09, 41.93], [-7.16, 2.37, 41.02], [-6.48, 0.75, 40.13], [-6.23, 3.51, 39.7], [-4.46, 3.29, 38.81], [-8.08, 1.23, 37.92], [-5.38, 2.15, 37.49], [-7.16, 2.37, 36.6], [-6.48, 0.75, 35.7], [-6.23, 3.51, 35.28], [-4.46, 3.29, 34.39], [-8.11, 1.2, 33.45], [-5.43, 2.1, 33.06], [-7.07, 2.38, 32.19], [-6.55, 0.7, 31.24], [-6.29, 3.38, 30.72], [-4.38, 3.36, 30.01], [-0.55, 0.85, 28.96], [-8.03, 3.73, 46.38], [-1.66, 4.27, 45.44], [-1.25, 2.44, 44.62], [-8.74, 5.28, 44.15], [-6.85, 5.15, 43.24], [-2.72, 3.02, 42.35], [-7.88, 3.93, 41.93], [-1.76, 4.21, 41.02], [-1.08, 2.59, 40.13], [-8.68, 5.36, 39.7], [-6.91, 5.13, 38.81], [-2.68, 3.07, 37.92], [-7.83, 3.99, 37.49], [-1.76, 4.21, 36.6], [-1.08, 2.59, 35.7], [-8.68, 5.36, 35.28], [-6.91, 5.13, 34.39], [-2.71, 3.02, 33.45], [-7.84, 3.96, 33.01], [-1.7, 4.24, 32.18], [-1.11, 2.56, 31.21], [-8.84, 5.25, 30.75], [-6.78, 5.17, 29.82], [-3.03, 2.55, 28.9], [-2.63, 5.57, 46.38], [-4.11, 6.11, 45.44], [-3.7, 4.28, 44.62], [-3.34, 7.12, 44.15], [-9.3, 6.99, 43.24], [-5.17, 4.86, 42.35], [-2.49, 5.77, 41.93], [-4.21, 6.06, 41.02], [-3.53, 4.43, 40.13], [-3.29, 7.2, 39.7], [-9.36, 6.98, 38.81], [-5.14, 4.91, 37.92], [-2.44, 5.83, 37.49], [-4.21, 6.06, 36.6], [-3.53, 4.43, 35.7], [-3.29, 7.2, 35.28], [-9.36, 6.98, 34.39], [-5.18, 4.85, 33.45], [-2.47, 5.78, 33.05], [-4.19, 6.04, 32.22], [-3.54, 4.36, 31.23], [-3.46, 7.08, 30.86], [-9.3, 6.99, 30.02], [-5.18, 4.76, 29.03]], "largest_force_eV_per_A": 0.043}, "notes_on_the_results": {"warnings": ["Sr₂NBr's bare levels, and so the dipole, are those of its partly filled plane, and may be far from a real surface's. So may the line-up, where the crystals hardly bond.", "The slab of TiO₂ carries a field, by which its levels are put 0.15 eV lower at the interface than in its middle. The values are less sure for that.", "In r²SCAN's narrower gaps the two crystals' bands overlap, so charge that passes between them may make the offsets too small."]}, "run_times": ["structure search with the learned potential PET-MAD and D3 (144 atoms): 290 s on 16 vCPUs (AMD EPYC).", "r²SCAN+rVV10 potentials and edges of a bulk crystal in our DFT code, 2 runs (4 to 6 atoms): 4 to 6 s each on 16 vCPUs (AMD EPYC, Intel Xeon).", "HSE06 band edges of a bulk crystal in our DFT code, 2 runs (4 to 6 atoms): 6 to 7 s each on 16 vCPUs (AMD EPYC).", "r²SCAN+rVV10 relaxation of a slab in our DFT code, 3 runs (48 to 144 atoms): 42 to 843 s each on 16 vCPUs (Intel Xeon).", "r²SCAN+rVV10 single point of a slab in our DFT code, 3 runs (48 to 144 atoms): 66 to 1,047 s each on 16 vCPUs (Intel Xeon)."]}